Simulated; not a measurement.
{"material": "C2/m NbAs₂(001) on I-42d ZnGeAs₂(110)", "family": "metals on semiconductors and insulators", "design": {"substrate": "ZnGeAs2", "film": "NbAs2", "fit": 1}, "method": "One abrupt interface between two stoichiometric slabs in vacuum, at 0 K, with the film strained to the substrate. Indices are on the axes of each space group's standard setting. Each crystal was relaxed beforehand in r²SCAN+rVV10 in VASP. The learned potential PET-MAD ranked its faces and endings, and with D3 chose the arrangement, and but for magnetic metals and some other magnets set the film's thinning and inner displacements and each slab's far face, which DFT holds as they are. r²SCAN+rVV10 in our DFT code (PAW, 480 eV, dipole correction) relaxed up to 6 Å on each side of the interface, and the same atoms of each slab alone, for up to three pairs of endings. The values are those of the pair with the highest work of separation less the cost of its two cuts, which is the potential's less what the bare slabs gain in DFT. Band edges are those of the unstrained bulk crystals in HSE06, plus any spin–orbit shift from r²SCAN in VASP, lined up by the atoms' potentials in each slab's middle, and followed to the interface along any field there.", "check_against_measurements": {"summary": "The barriers were compared with published measurements on 249 pairs, whatever face was measured and with a pair's two barriers related by its measured gap, and were 0.45 eV off for electrons and 0.53 for holes (root mean square), with the largest misses on wide gaps. Their differences between two substrates under one metal beat predicting none, though for electrons only narrowly without the gaps of over 5 eV, but those between two metals on one substrate didn't: they were 0.44 eV off against 0.38, though 70% of those measured at 0.2 eV or more had the right sign. The works were compared with those of 62 pairs, mostly from liquid drops on ceramics or glass and then raised by 28% (the median by which the solid metals' calculated surface energies exceed their liquids' measured surface tensions), and were 0.76 J/m² too high on average, most of all on nitrides, SiC and diamond, and their differences were worse than predicting none (1.04 against 0.54 J/m²). The dipole is unchecked. Where two metals' barriers were calculated to differ by 0.65 eV or more, the measured difference was typically a third of that, so a ranking of metals is the calculation's, and may not hold in real contacts. The 25 electron barriers that were calculated at 0.6 eV or less, with 1.5 eV or more for holes, were 0.5 eV too low on average. About a fifth of the library was added after this comparison: most of its magnets, ordered alloys and semimetals, every crystal of over 24 atoms, and those with Pr, Nd or a noble gas. Eleven electron barriers with those metals, seven of them Cr's, were then 0.77 eV off, or 0.43 without Cr on BN, which was 2.2 eV too low. Three more were stopped unfinished.", "properties": {"electron barrier": {"bar": "missed, with an error in a change of substrate of 0.63 eV, against a bar of 0.40 and 1.31 for predicting no change", "least_change_taken_as_resolved": "0.65 eV"}, "hole barrier": {"bar": "missed, with an error in a change of substrate of 0.80 eV, against a bar of 0.40 and 1.71 for predicting no change", "least_change_taken_as_resolved": "0.8 eV"}}, "failed": {"a barrier's change between two metals on one substrate": "an error of 0.44 eV, against a bar of 0.40 and 0.38 for predicting no change", "work of separation": "an error in a change of 1.04 J/m², against a bar of 0.45 and 0.54 for predicting no change"}}, "known_limit": "Against measurements of liquid metals on crystals with a gap, this method's works of separation did worse than predicting no change. They are those of ideal, clean faces, and can be many times the measured ones, above all on diamond, SiC and nitrides. Our DFT code often warns that a k-mesh, which is shifted off Γ, lacks the crystal's symmetry. For 107 bulk crystals with that warning, the HSE06 gaps were within 0.1 eV of VASP's. Its effect on the slabs is untested.", "warnings": ["Nothing tests how far the two crystals would react in time, or whether this interface could be grown. Other faces, endings or oxygen contents can give very different values."], "caution": "Some of these results are doubtful; see the notes after them.", "substrate": {"formula": "ZnGeAs2", "space_group": "I-42d", "lattice_lengths_A": [5.655, 5.655, 11.166], "face": "(110)", "cells_in_the_ending": 1, "outer_planes_before_relaxing": "ZnGeAs₂, ZnGeAs₂ at 2.0 Å", "on_the_relaxed_bare_face": "each element's outermost atom lies at a depth of 0.0 Å for As, 0.8 Å for Zn and 0.8 Å for Ge", "hse06_gap_eV": 1.02, "r2scan_rvv10_gap_without_spin_orbit_coupling_eV": 0.65, "spin_orbit_coupling_included": true, "bare_ionisation_energy_eV": 5.14, "bare_electron_affinity_eV": 4.12}, "film": {"formula": "NbAs2", "space_group": "C2/m", "lattice_lengths_A": [9.362, 3.405, 7.82], "face": "(001)", "cells_in_the_ending": 1, "outer_planes_before_relaxing": "Nb, As at 0.6 Å, As at 2.1 Å, Nb at 2.7 Å", "on_the_relaxed_bare_face": "each element's outermost atom lies at a depth of 0.0 Å for As and 0.1 Å for Nb", "note": "The lattice lengths are the unstrained crystal's, and the bare levels the strained film's.", "bare_work_function_eV": 3.82}, "fit": "8 cells of NbAs₂(001) on 3 of ZnGeAs₂(110), with [010] along [1-11], in 133.9 Å² and 240 atoms; the film is strained by +4.3% and +0.7% in the plane and −1.7% along its normal", "values": {"electron_barrier_eV": 0.88, "hole_barrier_eV": 0.14, "work_of_separation_J_per_m2": 2.12, "shortest_distance_across_A": 2.43, "interface_dipole_eV": -1.17}, "standard_errors": {"electron_barrier_eV": 0.2, "hole_barrier_eV": 0.2, "interface_dipole_eV": 0.2}, "definitions": {"electron_barrier_eV": "The substrate's conduction edge less the Fermi level.", "hole_barrier_eV": "The Fermi level less the substrate's valence edge.", "work_of_separation_J_per_m2": "The energy to part the interface into two relaxed slabs, with the film still strained.", "shortest_distance_across_A": "The shortest distance between an atom of the substrate and one of the film.", "interface_dipole_eV": "How far joining raises the film's levels against the substrate's, from where a common vacuum level puts them.", "standard_errors": "Rough allowances for tied endings, a field in a slab, charge in r²SCAN's bands or a semimetal's gap on the k-mesh. They aren't statistical, and leave out the method's own error."}, "search": ["the learned potential PET-MAD, with D3's dispersion, relaxed 48 placings of 3 pairs of endings, and has a work of separation of 2.06 J/m² for this one", "ZnGeAs₂ ends, before relaxing and in one cell of its face, in ZnGeAs₂, ZnGeAs₂ at 2.0 Å", "NbAs₂ ends, before relaxing and in one cell of its face, in Nb, As at 0.6 Å, As at 2.1 Å, Nb at 2.7 Å"], "other_endings": ["in the same DFT with NbAs₂ ending in As, Nb at 1.9 Å, As at 2.5 Å, which ranks 1.00 J/m² behind: electron barrier 0.77 eV, hole barrier 0.25 eV, dipole +0.23 eV and work of separation 1.09 J/m², with a bare work function of 5.11 eV for NbAs₂ and As–Ge nearest across (its joined cell's furthest atom, of Zn, moved 1.57 Å; less sure, for a rearranged joined cell, a rearranged bare slab and the start of a reaction or of mixing)", "in the same DFT with NbAs₂ ending in As, As at 0.4 Å, Nb at 2.3 Å, As at 2.9 Å, which ranks 1.30 J/m² behind: electron barrier 0.32 eV, hole barrier 0.71 eV, dipole +0.75 eV and work of separation 0.81 J/m², with a bare work function of 5.18 eV for NbAs₂ and As–As nearest across (its joined cell's furthest atom, of As, moved 0.72 Å; less sure, for charge in r²SCAN's own bands)"], "bonding": "shortest distance across 2.43 Å (Nb–As, the film's atom first); contacts within 1.17 times their covalent radii and 0.7 Å of both atoms' shortest: Nb–As 8.2 per nm² at 2.43–3.16 Å, Nb–Ge 3.7 per nm² at 2.55–2.77 Å, Nb–Zn 3.0 per nm² at 2.68–2.94 Å, As–Zn 0.7 per nm² at 2.72 Å", "structure": {"cell_A": [[6.867, 0.0, 0.0], [0.236, 19.505, 0.0], [0.0, 0.0, 50.4]], "symbols": "As Zn Ge As As Zn Ge As As Zn Ge As As Zn Ge As As Zn Ge As As Zn Ge As As Zn Ge As As Zn Ge As As Zn Ge As As Zn Ge As As Zn Ge As As Zn Ge As As Zn Ge As As Zn Ge As As Zn Ge As As Zn Ge As As Zn Ge As As Zn Ge As As Zn Ge As As Zn Ge As As Zn Ge As As Zn Ge As As Zn Ge As As Zn Ge As As Zn Ge As As Zn Ge As As Zn Ge As As Zn Ge As As Zn Ge As As Zn Ge As As Zn Ge As As Zn Ge As As Zn Ge As As Zn Ge As As Zn Ge As As Zn Ge As As As Nb As As Nb As As Nb As As Nb As As Nb As As Nb As As Nb As As Nb As As Nb As As Nb As As Nb As As Nb As As Nb As As Nb As As Nb As As Nb As As Nb As As Nb As As Nb As As Nb As As Nb As As Nb As As Nb As As Nb As As Nb As As Nb As As Nb As As Nb As As Nb As As Nb As As Nb As As Nb", "substrate_atoms": 144, "positions_from_the_learned_potential_A": [[1.35, 3.98, 7.16], [6.12, 3.07, 7.94], [3.96, 19.16, 7.96], [5.85, 0.65, 7.4], [2.32, 0.85, 9.51], [2.26, 3.31, 9.39], [0.27, 19.5, 9.49], [4.6, 4.05, 9.54], [5.75, 0.8, 11.52], [3.68, 19.5, 11.53], [5.75, 3.24, 11.52], [1.19, 4.05, 11.5], [4.63, 4.06, 13.51], [0.0, -0.0, 13.52], [2.33, 3.25, 13.52], [2.3, 0.81, 13.52], [1.2, 4.07, 15.51], [5.76, 3.25, 15.52], [3.43, -0.0, 15.52], [5.73, 0.81, 15.52], [2.3, 0.81, 17.51], [2.33, 3.25, 17.52], [0.0, -0.0, 17.52], [4.63, 4.07, 17.52], [5.73, 0.81, 19.51], [1.22, 6.5, 19.52], [5.76, 3.25, 19.52], [1.19, 4.06, 19.52], [4.63, 4.06, 21.51], [0.0, -0.0, 21.51], [2.33, 3.25, 21.51], [2.3, 0.81, 21.52], [1.2, 4.07, 23.51], [5.76, 3.25, 23.51], [3.43, 0.0, 23.51], [5.73, 0.81, 23.52], [2.34, 0.79, 25.59], [2.27, 3.22, 25.5], [0.02, 0.01, 25.56], [4.55, 4.05, 25.48], [5.81, 0.77, 27.64], [1.17, 6.62, 27.43], [5.61, 3.23, 27.51], [0.96, 4.2, 27.31], [4.34, 4.02, 29.46], [0.37, 0.05, 29.57], [1.93, 3.48, 29.35], [2.64, 1.14, 29.67], [6.0, 10.48, 7.16], [3.91, 9.57, 7.94], [1.51, 6.15, 7.96], [3.64, 7.16, 7.4], [0.11, 7.35, 9.51], [6.92, 9.81, 9.39], [4.7, 6.49, 9.49], [2.39, 10.55, 9.54], [3.54, 7.3, 11.52], [1.24, 6.5, 11.53], [3.54, 9.74, 11.52], [5.85, 10.55, 11.5], [2.42, 10.56, 13.51], [4.66, 6.5, 13.52], [0.12, 9.75, 13.52], [0.09, 7.32, 13.52], [5.85, 10.57, 15.51], [3.55, 9.75, 15.52], [1.22, 6.5, 15.52], [3.52, 7.31, 15.52], [6.95, 7.31, 17.51], [0.12, 9.75, 17.52], [4.66, 6.5, 17.52], [2.42, 10.57, 17.52], [3.52, 7.32, 19.51], [5.88, 13.0, 19.52], [3.55, 9.75, 19.52], [5.85, 10.56, 19.52], [2.42, 10.56, 21.51], [4.66, 6.5, 21.51], [0.12, 9.75, 21.51], [0.09, 7.32, 21.52], [5.85, 10.57, 23.51], [3.55, 9.75, 23.51], [1.22, 6.5, 23.51], [3.52, 7.31, 23.52], [6.91, 7.36, 25.44], [0.15, 9.77, 25.48], [4.63, 6.5, 25.52], [2.44, 10.55, 25.56], [3.53, 7.33, 27.54], [5.87, 12.94, 27.34], [3.59, 9.8, 27.6], [5.89, 10.54, 27.47], [2.73, 10.17, 29.95], [4.61, 6.51, 29.59], [6.81, 10.12, 29.71], [0.42, 7.55, 29.55], [3.79, 16.98, 7.16], [1.7, 16.07, 7.94], [6.17, 12.66, 7.96], [1.43, 13.66, 7.4], [4.77, 13.85, 9.51], [4.71, 16.31, 9.39], [2.49, 12.99, 9.49], [7.05, 17.05, 9.54], [1.33, 13.8, 11.52], [5.89, 13.0, 11.53], [1.33, 16.24, 11.52], [3.64, 17.05, 11.5], [7.07, 17.07, 13.51], [2.45, 13.0, 13.52], [4.77, 16.25, 13.52], [4.75, 13.82, 13.52], [3.64, 17.07, 15.51], [1.34, 16.25, 15.52], [5.88, 13.0, 15.52], [1.31, 13.81, 15.52], [4.74, 13.81, 17.51], [4.77, 16.25, 17.52], [2.45, 13.0, 17.52], [0.21, 17.07, 17.52], [1.31, 13.82, 19.51], [3.43, -0.0, 19.52], [1.34, 16.25, 19.52], [3.64, 17.07, 19.52], [7.07, 17.07, 21.51], [2.45, 13.0, 21.51], [4.77, 16.25, 21.51], [4.75, 13.82, 21.52], [3.64, 17.07, 23.51], [1.34, 16.25, 23.51], [5.88, 13.0, 23.51], [1.31, 13.81, 23.52], [4.73, 13.86, 25.45], [4.84, 16.29, 25.5], [2.46, 12.99, 25.5], [0.27, 17.07, 25.53], [1.28, 13.79, 27.49], [3.72, 19.43, 27.63], [1.52, 16.24, 27.46], [3.83, 16.97, 27.58], [0.9, 17.08, 29.61], [2.4, 12.97, 29.48], [4.4, 15.91, 29.74], [4.74, 13.53, 29.35], [1.07, 18.55, 43.24], [5.99, 0.74, 42.83], [1.07, 19.46, 40.78], [0.88, 2.74, 40.31], [5.99, 0.41, 38.74], [1.06, 17.81, 38.2], [0.87, 2.29, 36.36], [1.07, 19.35, 35.99], [6.19, 18.45, 34.17], [6.05, 1.72, 33.51], [1.01, 19.06, 32.19], [1.01, 2.28, 31.54], [0.95, 8.79, 43.24], [6.1, 10.49, 42.83], [0.95, 9.71, 40.78], [1.0, 12.49, 40.31], [6.11, 10.16, 38.74], [0.94, 8.06, 38.2], [0.99, 12.04, 36.36], [0.97, 9.61, 36.03], [6.09, 8.71, 34.24], [6.11, 11.47, 33.56], [0.94, 9.28, 32.34], [0.98, 11.85, 31.54], [6.16, 13.67, 43.24], [4.45, 15.37, 42.83], [6.16, 14.58, 40.78], [6.21, 17.36, 40.31], [4.45, 15.04, 38.74], [6.15, 12.94, 38.2], [6.2, 16.92, 36.36], [6.15, 14.45, 35.96], [4.43, 13.55, 34.07], [4.45, 16.34, 33.58], [6.18, 14.06, 32.01], [6.16, 16.9, 31.6], [4.5, 18.55, 43.24], [2.55, 0.74, 42.83], [4.5, 19.46, 40.78], [4.31, 2.74, 40.31], [2.55, 0.41, 38.74], [4.49, 17.81, 38.2], [4.31, 2.29, 36.36], [4.5, 19.35, 36.0], [2.79, 18.46, 34.14], [2.64, 1.74, 33.56], [4.49, 18.95, 31.99], [4.32, 2.27, 31.52], [6.04, 3.92, 43.24], [4.33, 5.61, 42.83], [6.04, 4.83, 40.78], [6.09, 7.61, 40.31], [4.33, 5.29, 38.74], [6.03, 3.19, 38.2], [6.08, 7.16, 36.36], [6.06, 4.71, 35.97], [4.36, 3.83, 34.11], [4.31, 6.6, 33.56], [6.13, 4.33, 31.99], [6.11, 7.18, 31.75], [4.38, 8.79, 43.24], [2.67, 10.49, 42.83], [4.39, 9.71, 40.78], [4.43, 12.49, 40.31], [2.67, 10.16, 38.74], [4.37, 8.06, 38.2], [4.43, 12.04, 36.36], [4.38, 9.62, 36.03], [2.7, 8.67, 34.2], [2.71, 11.46, 33.54], [4.44, 9.25, 32.14], [4.41, 11.97, 31.45], [2.73, 13.67, 43.24], [1.01, 15.37, 42.83], [2.73, 14.58, 40.78], [2.77, 17.36, 40.31], [1.01, 15.04, 38.74], [2.71, 12.94, 38.2], [2.77, 16.92, 36.36], [2.73, 14.45, 35.97], [1.0, 13.54, 34.12], [1.01, 16.32, 33.55], [2.65, 14.09, 32.01], [2.69, 16.9, 31.59], [2.61, 3.92, 43.24], [0.89, 5.61, 42.83], [2.61, 4.83, 40.78], [2.65, 7.61, 40.31], [0.9, 5.29, 38.74], [2.6, 3.19, 38.2], [2.65, 7.16, 36.36], [2.64, 4.71, 35.99], [0.93, 3.81, 34.13], [1.0, 6.58, 33.58], [2.65, 4.46, 32.09], [2.6, 7.37, 31.5]], "relaxed_positions_A": [[1.35, 3.98, 7.16], [6.12, 3.07, 7.94], [3.96, 19.16, 7.96], [5.85, 0.65, 7.4], [2.32, 0.85, 9.51], [2.26, 3.31, 9.39], [0.27, 19.5, 9.49], [4.6, 4.05, 9.54], [5.75, 0.8, 11.52], [3.68, 19.5, 11.53], [5.75, 3.24, 11.52], [1.19, 4.05, 11.5], [4.63, 4.06, 13.51], [0.0, 0.0, 13.52], [2.33, 3.25, 13.52], [2.3, 0.81, 13.52], [1.2, 4.07, 15.51], [5.76, 3.25, 15.52], [3.43, 0.0, 15.52], [5.73, 0.81, 15.52], [2.3, 0.81, 17.51], [2.33, 3.25, 17.52], [0.0, 0.0, 17.52], [4.63, 4.07, 17.52], [5.73, 0.81, 19.51], [1.22, 6.5, 19.52], [5.76, 3.25, 19.52], [1.19, 4.06, 19.52], [4.63, 4.06, 21.51], [0.0, 0.0, 21.51], [2.33, 3.25, 21.51], [2.3, 0.81, 21.52], [1.2, 4.07, 23.51], [5.76, 3.25, 23.51], [3.43, 0.0, 23.51], [5.73, 0.81, 23.52], [2.34, 0.76, 25.58], [2.3, 3.19, 25.47], [0.02, 0.0, 25.53], [4.55, 4.07, 25.48], [5.8, 0.75, 27.61], [1.24, 6.48, 27.41], [5.6, 3.2, 27.49], [0.98, 4.07, 27.3], [4.36, 3.99, 29.47], [0.18, 0.16, 29.71], [1.95, 3.44, 29.38], [2.68, 1.09, 29.77], [6.0, 10.48, 7.16], [3.91, 9.57, 7.94], [1.51, 6.15, 7.96], [3.64, 7.16, 7.4], [0.11, 7.35, 9.51], [6.92, 9.81, 9.39], [4.7, 6.49, 9.49], [2.39, 10.55, 9.54], [3.54, 7.3, 11.52], [1.24, 6.5, 11.53], [3.54, 9.74, 11.52], [5.85, 10.55, 11.5], [2.42, 10.56, 13.51], [4.66, 6.5, 13.52], [0.12, 9.75, 13.52], [0.09, 7.32, 13.52], [5.85, 10.57, 15.51], [3.55, 9.75, 15.52], [1.22, 6.5, 15.52], [3.52, 7.31, 15.52], [6.95, 7.31, 17.51], [0.12, 9.75, 17.52], [4.66, 6.5, 17.52], [2.42, 10.57, 17.52], [3.52, 7.32, 19.51], [5.88, 13.0, 19.52], [3.55, 9.75, 19.52], [5.85, 10.56, 19.52], [2.42, 10.56, 21.51], [4.66, 6.5, 21.51], [0.12, 9.75, 21.51], [0.09, 7.32, 21.52], [5.85, 10.57, 23.51], [3.55, 9.75, 23.51], [1.22, 6.5, 23.51], [3.52, 7.31, 23.52], [6.95, 7.36, 25.48], [0.22, 9.79, 25.47], [4.65, 6.53, 25.52], [2.5, 10.56, 25.6], [3.56, 7.34, 27.55], [5.76, 12.9, 27.29], [3.58, 9.84, 27.72], [5.94, 10.44, 27.58], [2.82, 10.21, 30.18], [4.7, 6.48, 29.56], [6.36, 11.34, 29.75], [0.68, 7.06, 29.69], [3.79, 16.98, 7.16], [1.7, 16.07, 7.94], [6.17, 12.66, 7.96], [1.43, 13.66, 7.4], [4.77, 13.85, 9.51], [4.71, 16.31, 9.39], [2.49, 12.99, 9.49], [7.05, 17.05, 9.54], [1.33, 13.8, 11.52], [5.89, 13.0, 11.53], [1.33, 16.24, 11.52], [3.64, 17.05, 11.5], [7.07, 17.07, 13.51], [2.45, 13.0, 13.52], [4.77, 16.25, 13.52], [4.75, 13.82, 13.52], [3.64, 17.07, 15.51], [1.34, 16.25, 15.52], [5.88, 13.0, 15.52], [1.31, 13.81, 15.52], [4.74, 13.81, 17.51], [4.77, 16.25, 17.52], [2.45, 13.0, 17.52], [0.21, 17.07, 17.52], [1.31, 13.82, 19.51], [3.43, 0.0, 19.52], [1.34, 16.25, 19.52], [3.64, 17.07, 19.52], [7.07, 17.07, 21.51], [2.45, 13.0, 21.51], [4.77, 16.25, 21.51], [4.75, 13.82, 21.52], [3.64, 17.07, 23.51], [1.34, 16.25, 23.51], [5.88, 13.0, 23.51], [1.31, 13.81, 23.52], [4.69, 13.87, 25.42], [4.84, 16.3, 25.5], [2.43, 12.99, 25.49], [0.28, 17.09, 25.53], [1.17, 13.87, 27.36], [3.71, 19.4, 27.62], [1.53, 16.27, 27.45], [3.86, 16.95, 27.61], [0.98, 17.11, 29.65], [2.06, 12.95, 29.39], [4.43, 15.86, 29.79], [4.51, 13.46, 29.31], [1.16, 18.49, 43.31], [6.07, 0.68, 42.9], [1.16, 19.41, 40.85], [0.97, 2.68, 40.38], [6.07, 0.36, 38.81], [1.14, 17.76, 38.27], [0.96, 2.24, 36.43], [1.15, 19.27, 36.06], [6.27, 18.37, 34.21], [6.15, 1.69, 33.57], [1.1, 18.97, 32.25], [1.06, 2.19, 31.6], [1.04, 8.74, 43.31], [6.19, 10.44, 42.9], [1.04, 9.66, 40.85], [1.08, 12.44, 40.38], [6.19, 10.11, 38.81], [1.03, 8.01, 38.27], [1.08, 11.99, 36.43], [1.05, 9.53, 36.07], [6.19, 8.64, 34.28], [6.22, 11.46, 33.63], [0.99, 9.24, 32.29], [1.11, 11.86, 31.65], [6.25, 13.62, 43.31], [4.53, 15.31, 42.9], [6.25, 14.53, 40.85], [6.29, 17.31, 40.38], [4.53, 14.99, 38.81], [6.23, 12.89, 38.27], [6.29, 16.86, 36.43], [6.24, 14.39, 36.04], [4.52, 13.51, 34.18], [4.52, 16.29, 33.61], [6.28, 14.06, 32.12], [6.23, 16.9, 31.62], [4.59, 18.49, 43.31], [2.64, 0.68, 42.9], [4.59, 19.41, 40.85], [4.4, 2.68, 40.38], [2.64, 0.36, 38.81], [4.58, 17.76, 38.27], [4.4, 2.24, 36.43], [4.58, 19.28, 36.04], [2.85, 18.38, 34.21], [2.73, 1.7, 33.6], [4.57, 18.93, 32.1], [4.41, 2.23, 31.54], [6.13, 3.86, 43.31], [4.42, 5.56, 42.9], [6.13, 4.78, 40.85], [6.18, 7.56, 40.38], [4.42, 5.23, 38.81], [6.12, 3.13, 38.27], [6.17, 7.11, 36.43], [6.16, 4.63, 36.04], [4.44, 3.74, 34.15], [4.41, 6.57, 33.61], [6.2, 4.32, 32.1], [6.17, 7.17, 31.69], [4.47, 8.74, 43.31], [2.76, 10.44, 42.9], [4.47, 9.66, 40.85], [4.52, 12.44, 40.38], [2.76, 10.11, 38.81], [4.46, 8.01, 38.27], [4.51, 11.99, 36.43], [4.47, 9.54, 36.08], [2.77, 8.63, 34.23], [2.82, 11.45, 33.67], [4.52, 9.24, 32.18], [4.49, 11.98, 31.56], [2.81, 13.62, 43.31], [1.1, 15.31, 42.9], [2.82, 14.53, 40.85], [2.86, 17.31, 40.38], [1.1, 14.99, 38.81], [2.8, 12.89, 38.27], [2.86, 16.86, 36.43], [2.82, 14.4, 36.04], [1.09, 13.51, 34.21], [1.09, 16.29, 33.62], [2.76, 14.08, 32.15], [2.77, 16.93, 31.6], [2.7, 3.86, 43.31], [0.98, 5.56, 42.9], [2.7, 4.78, 40.85], [2.74, 7.56, 40.38], [0.98, 5.23, 38.81], [2.68, 3.13, 38.27], [2.74, 7.11, 36.43], [2.73, 4.63, 36.04], [1.0, 3.76, 34.18], [1.06, 6.56, 33.62], [2.72, 4.38, 32.14], [2.69, 7.35, 31.52]], "largest_force_eV_per_A": 0.035}, "notes_on_the_results": {"warnings": ["The Fermi level has reached r²SCAN's own valence band, whose carriers hold it back, so the barriers are less sure. The edges are read just behind the relaxed atoms.", "NbAs₂ has few states at its Fermi level, which its faces, strain or doping can therefore move, and it's calculated without spin–orbit coupling.", "The joined cell has rearranged, moving an atom of Ge in ZnGeAs₂ by 1.7 Å, and another search could end elsewhere."]}, "run_times": ["structure search with the learned potential PET-MAD and D3 (240 atoms): 460 s on 16 vCPUs (AMD EPYC).", "r²SCAN+rVV10 potentials and edges of a bulk crystal in our DFT code (8 atoms): 7 s on 16 vCPUs (Intel Xeon).", "HSE06 band edges of a bulk crystal in our DFT code (8 atoms): 28 s on 16 vCPUs (Intel Xeon).", "r²SCAN+rVV10 relaxation of a slab in our DFT code, 8 runs (96 to 240 atoms): 103 to 3,855 s each on 16 vCPUs (AMD EPYC, Intel Xeon).", "r²SCAN+rVV10 single point of a slab in our DFT code, 4 runs (144 to 240 atoms): 298 to 535 s each on 60 vCPUs (Intel Xeon).", "r²SCAN+rVV10 single point of a slab in our DFT code, 3 runs (96 atoms): 109 to 517 s each on 16 vCPUs (Intel Xeon)."]}